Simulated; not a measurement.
{"series": "Wet etching of Si(SiH₃)₃–H by F⁻", "what_changes": "the number of explicit waters", "about": "These values are gathered from the members' own records, and the series may have further members that aren't given here. A pair of members is compared in the methods that have both. The methods disagree on it if two put it in opposite orders, each by more than any stated margin, and it's otherwise too close to tell if one is within that margin. Signs are counted likewise. A percentage is null where the mean size is within the margin. Agreement between methods doesn't show that they're right.", "quantities": [{"quantity": "the free-energy barrier at 25 °C, in kJ/mol, as the largest rise from the separate reactants, their complex or an intermediate", "methods_and_checks": ["Each cluster is a free molecule, whose name gives the bond that breaks after a dash, or as atoms 1 and 2 of its SMILES, and one step's rate isn't a film's etch rate. The functionals' values are def2-TZVPD single points by PySCF 2.15.1, in SMD water unless another continuum is named, on B3LYP-D4's structures, which a learned potential proposed, and with B3LYP-D4's vibrations. Any CCSD(T) is Psi4 1.11's DLPNO, with MP2's correction to the basis limit and ωB97M-V's solvation. The separate reactants are the cluster alone, and the etchant with its waters, each at 1 mol/L but for water, which is pure. Every method's barrier is along the path whose top is the lowest found by ωB97M-V, though it may start from a minimum beside that path, and every method's highest free energy is on that same path, which needn't be the lowest by the other methods. These calculations missed their check against measurements. ωB97M-V's barriers are 13 kJ/mol (17%) off on average for molecules in water, and order 49 of 53 clearly different pairs rightly, but its differences are about as far off as the measured ones are large. Against films' etch rates it's 27 kJ/mol (30%) off for Si, Ge and their compounds, and 44 (54%) too low for metals' oxides. It orders only 24 of 35 clear pairs of films rightly, and wrongly makes nitride faster than silica in dilute HF, and Ge slower than Si in H₂O₂.", {"for": ["no further water molecules", "1 further water molecule"], "about": "The continuum alone hydrates a small ion too weakly, so with few waters the separate reactants lie too high, by tens of kJ/mol where there are none, and the levels above them are too low. The barrier can still be much higher, with so little water to carry a proton or hydrate the group that leaves."}], "members": [{"member": "no further water molecules", "note": "Associative. Its record lists a doubt.", "ωB97M-V": 96.6, "PBE0-D3(BJ)": 102.9, "r²SCAN-D4": 99.0, "LC-ωPBE-D3(BJ)": 94.2, "CCSD(T)": 92.5, "ωB97M-V in C-PCM": 97.0}, {"member": "1 further water molecule", "note": "Associative.", "ωB97M-V": 71.7, "PBE0-D3(BJ)": 80.1, "r²SCAN-D4": 67.2, "LC-ωPBE-D3(BJ)": 83.6, "CCSD(T)": 78.8, "ωB97M-V in C-PCM": 91.3}, {"member": "2 further water molecules", "note": "Associative.", "ωB97M-V": 99.8, "PBE0-D3(BJ)": 103.0, "r²SCAN-D4": 92.0, "LC-ωPBE-D3(BJ)": 108.3, "CCSD(T)": 109.2, "ωB97M-V in C-PCM": 109.5}, {"member": "3 further water molecules", "note": "Direct.", "ωB97M-V": 129.8, "PBE0-D3(BJ)": 132.6, "r²SCAN-D4": 122.6, "LC-ωPBE-D3(BJ)": 137.1, "CCSD(T)": 140.4, "ωB97M-V in C-PCM": 141.3}, {"member": "4 further water molecules", "note": "Associative.", "ωB97M-V": 138.8, "PBE0-D3(BJ)": 137.7, "r²SCAN-D4": 129.3, "LC-ωPBE-D3(BJ)": 144.0, "CCSD(T)": 150.0, "ωB97M-V in C-PCM": 141.7}, {"member": "6 further water molecules", "note": "Associative.", "ωB97M-V": 136.4, "PBE0-D3(BJ)": 125.8, "r²SCAN-D4": 118.8, "LC-ωPBE-D3(BJ)": 140.6, "ωB97M-V in C-PCM": 126.2}], "agreement": {"margin": 4.0, "all methods": {"on_each_member's_sign": {"agree": 6, "disagree": 0}, "on_each_pair's_order": {"agree": 11, "disagree": 2, "too_close_to_tell": 2}}, "PBE0-D3(BJ) against ωB97M-V": {"on_each_member's_sign": {"agree": 6, "disagree": 0}, "on_each_pair's_order": {"agree": 12, "disagree": 1, "too_close_to_tell": 2}, "mean_difference": 1.5, "mean_absolute_difference_as_percent_of_the_mean_size": 4.8, "mean_absolute_difference_in_changes_between_members_as_percent_of_their_mean_size": 24.3}, "r²SCAN-D4 against ωB97M-V": {"on_each_member's_sign": {"agree": 6, "disagree": 0}, "on_each_pair's_order": {"agree": 12, "disagree": 0, "too_close_to_tell": 3}, "mean_difference": -7.37, "mean_absolute_difference_as_percent_of_the_mean_size": 7.3, "mean_absolute_difference_in_changes_between_members_as_percent_of_their_mean_size": 23.8}, "LC-ωPBE-D3(BJ) against ωB97M-V": {"on_each_member's_sign": {"agree": 6, "disagree": 0}, "on_each_pair's_order": {"agree": 12, "disagree": 0, "too_close_to_tell": 3}, "mean_difference": 5.78, "mean_absolute_difference_as_percent_of_the_mean_size": 5.9, "mean_absolute_difference_in_changes_between_members_as_percent_of_their_mean_size": 17.8}, "ωB97M-V in C-PCM against ωB97M-V": {"on_each_member's_sign": {"agree": 6, "disagree": 0}, "on_each_pair's_order": {"agree": 11, "disagree": 1, "too_close_to_tell": 3}, "mean_difference": 5.65, "mean_absolute_difference_as_percent_of_the_mean_size": 8.1, "mean_absolute_difference_in_changes_between_members_as_percent_of_their_mean_size": 39.0}, "CCSD(T) against ωB97M-V": {"on_each_member's_sign": {"agree": 5, "disagree": 0}, "on_each_pair's_order": {"agree": 9, "disagree": 0, "too_close_to_tell": 1}, "mean_difference": 6.84, "mean_absolute_difference_as_percent_of_the_mean_size": 7.9, "mean_absolute_difference_in_changes_between_members_as_percent_of_their_mean_size": 20.4}}}, {"quantity": "the path's highest free energy above the separate reactants at 25 °C, in kJ/mol", "methods_and_checks": ["Each cluster is a free molecule, whose name gives the bond that breaks after a dash, or as atoms 1 and 2 of its SMILES, and one step's rate isn't a film's etch rate. The functionals' values are def2-TZVPD single points by PySCF 2.15.1, in SMD water unless another continuum is named, on B3LYP-D4's structures, which a learned potential proposed, and with B3LYP-D4's vibrations. Any CCSD(T) is Psi4 1.11's DLPNO, with MP2's correction to the basis limit and ωB97M-V's solvation. The separate reactants are the cluster alone, and the etchant with its waters, each at 1 mol/L but for water, which is pure. Every method's barrier is along the path whose top is the lowest found by ωB97M-V, though it may start from a minimum beside that path, and every method's highest free energy is on that same path, which needn't be the lowest by the other methods. These calculations missed their check against measurements. ωB97M-V's barriers are 13 kJ/mol (17%) off on average for molecules in water, and order 49 of 53 clearly different pairs rightly, but its differences are about as far off as the measured ones are large. Against films' etch rates it's 27 kJ/mol (30%) off for Si, Ge and their compounds, and 44 (54%) too low for metals' oxides. It orders only 24 of 35 clear pairs of films rightly, and wrongly makes nitride faster than silica in dilute HF, and Ge slower than Si in H₂O₂.", {"for": ["no further water molecules", "1 further water molecule"], "about": "The continuum alone hydrates a small ion too weakly, so with few waters the separate reactants lie too high, by tens of kJ/mol where there are none, and the levels above them are too low. The barrier can still be much higher, with so little water to carry a proton or hydrate the group that leaves."}], "members": [{"member": "no further water molecules", "ωB97M-V": 71.1, "PBE0-D3(BJ)": 80.8, "r²SCAN-D4": 68.9, "LC-ωPBE-D3(BJ)": 85.1, "CCSD(T)": 73.5, "ωB97M-V in C-PCM": 69.2}, {"member": "1 further water molecule", "ωB97M-V": 71.7, "PBE0-D3(BJ)": 80.1, "r²SCAN-D4": 67.2, "LC-ωPBE-D3(BJ)": 83.6, "CCSD(T)": 78.8, "ωB97M-V in C-PCM": 91.3}, {"member": "2 further water molecules", "ωB97M-V": 99.8, "PBE0-D3(BJ)": 103.0, "r²SCAN-D4": 92.0, "LC-ωPBE-D3(BJ)": 108.3, "CCSD(T)": 109.2, "ωB97M-V in C-PCM": 109.5}, {"member": "3 further water molecules", "ωB97M-V": 129.8, "PBE0-D3(BJ)": 132.6, "r²SCAN-D4": 122.6, "LC-ωPBE-D3(BJ)": 137.1, "CCSD(T)": 140.4, "ωB97M-V in C-PCM": 141.3}, {"member": "4 further water molecules", "ωB97M-V": 138.8, "PBE0-D3(BJ)": 137.7, "r²SCAN-D4": 129.3, "LC-ωPBE-D3(BJ)": 144.0, "CCSD(T)": 150.0, "ωB97M-V in C-PCM": 141.7}, {"member": "6 further water molecules", "ωB97M-V": 136.4, "PBE0-D3(BJ)": 125.8, "r²SCAN-D4": 118.8, "LC-ωPBE-D3(BJ)": 140.6, "ωB97M-V in C-PCM": 126.2}], "agreement": {"margin": 4.0, "all methods": {"on_each_member's_sign": {"agree": 6, "disagree": 0}, "on_each_pair's_order": {"agree": 11, "disagree": 1, "too_close_to_tell": 3}}, "PBE0-D3(BJ) against ωB97M-V": {"on_each_member's_sign": {"agree": 6, "disagree": 0}, "on_each_pair's_order": {"agree": 12, "disagree": 1, "too_close_to_tell": 2}, "mean_difference": 2.07, "mean_absolute_difference_as_percent_of_the_mean_size": 5.5, "mean_absolute_difference_in_changes_between_members_as_percent_of_their_mean_size": 23.2}, "r²SCAN-D4 against ωB97M-V": {"on_each_member's_sign": {"agree": 6, "disagree": 0}, "on_each_pair's_order": {"agree": 12, "disagree": 0, "too_close_to_tell": 3}, "mean_difference": -8.13, "mean_absolute_difference_as_percent_of_the_mean_size": 7.5, "mean_absolute_difference_in_changes_between_members_as_percent_of_their_mean_size": 16.5}, "LC-ωPBE-D3(BJ) against ωB97M-V": {"on_each_member's_sign": {"agree": 6, "disagree": 0}, "on_each_pair's_order": {"agree": 12, "disagree": 0, "too_close_to_tell": 3}, "mean_difference": 8.52, "mean_absolute_difference_as_percent_of_the_mean_size": 7.9, "mean_absolute_difference_in_changes_between_members_as_percent_of_their_mean_size": 12.5}, "ωB97M-V in C-PCM against ωB97M-V": {"on_each_member's_sign": {"agree": 6, "disagree": 0}, "on_each_pair's_order": {"agree": 11, "disagree": 1, "too_close_to_tell": 3}, "mean_difference": 5.27, "mean_absolute_difference_as_percent_of_the_mean_size": 8.6, "mean_absolute_difference_in_changes_between_members_as_percent_of_their_mean_size": 34.8}, "CCSD(T) against ωB97M-V": {"on_each_member's_sign": {"agree": 5, "disagree": 0}, "on_each_pair's_order": {"agree": 9, "disagree": 0, "too_close_to_tell": 1}, "mean_difference": 8.14, "mean_absolute_difference_as_percent_of_the_mean_size": 8.0, "mean_absolute_difference_in_changes_between_members_as_percent_of_their_mean_size": 10.9}}}]}